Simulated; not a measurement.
{"series": "Selective deposition: Ru(EtCp)₂ [bis(ethylcyclopentadienyl)ruthenium] on a layer of each inhibitor on bare Ru(0001)", "what_changes": "the inhibitor", "about": "These values are gathered from the members' own records, and the series may have further members that aren't given here. A pair of members is compared in the methods that have both. The methods disagree on it if two put it in opposite orders, each by more than any stated margin, and it's otherwise too close to tell if one is within that margin. Signs are counted likewise. A percentage is null where the mean size is within the margin. Agreement between methods doesn't show that they're right.", "quantities": [{"quantity": "the whole precursor's adsorption energy on the full layer, in eV", "methods_and_checks": ["Plane-wave PAW DFT on slabs in the DFT code. Learned potentials proposed the structures, r²SCAN+rVV10 converged them, and any other method is a single point on those. Energies have no zero-point terms. Each member has the fastest of its searched reactions, by transition-state theory at 250 °C and 10 Pa, so the sort can change along the series. A product can fall back until its by-product leaves, or until a further step uses it up, which is assumed to take a second. An H atom that splits off an arriving molecule on a metal is assumed not to return. The layer is one packing in a small periodic cell, on an ideal slab, and a missing molecule repeats in every cell. A real layer has a range of gaps, and boundaries and dirt, and can spread aside to make room. A co-reactant can also change it, as by hydrolysing a silane's remaining ligands. So these numbers don't say whether a real film grows. No barrier in a layer has been checked against a measurement. Forty cases on layers were searched again, from another seed and with twice the effort. In r²SCAN+rVV10, 76 bound states moved by 0.06 eV on average (5% of the binding), and three were lower by 0.2 to 0.9 eV. 126 reactions' tops moved by 0.15 eV (13% of their mean distance from the gas's level): 12 were lower by 0.2 to 1.3 eV, and 14 higher by 0.2 to 1.0. So the fastest rate at 250 °C moved over a hundredfold on 17 of 75 faces. Both searches share their potentials and their rules for sites, and can miss the same path. These are calculated steps on ideal slabs, and no forecast of whether or where a film grows, even where the methods agree. A rule that we built on such steps called 22 of 50 published cases of selective deposition rightly (44%), where always saying “no selectivity” gets 25."], "members": [{"member": "APTES [(3-aminopropyl)triethoxysilane]", "r²SCAN+rVV10": -0.98, "rev-vdW-DF2": -0.82, "optB88-vdW": -1.17}, {"member": "AcOH [acetic acid]", "r²SCAN+rVV10": -0.53, "rev-vdW-DF2": -0.42, "optB88-vdW": -0.63}, {"member": "BuCCH [1-hexyne]", "r²SCAN+rVV10": -0.6, "rev-vdW-DF2": -0.53, "optB88-vdW": -0.79}, {"member": "BuCHCH₂ [1-hexene]", "r²SCAN+rVV10": -0.8, "rev-vdW-DF2": -0.7, "optB88-vdW": -1.05}, {"member": "BuNH₂ [butylamine]", "r²SCAN+rVV10": -0.91, "rev-vdW-DF2": -0.76, "optB88-vdW": -1.04}, {"member": "BuSH [butanethiol]", "r²SCAN+rVV10": -0.57, "rev-vdW-DF2": -0.49, "optB88-vdW": -0.75}, {"member": "CF₃COOH [trifluoroacetic acid]", "r²SCAN+rVV10": -0.85, "rev-vdW-DF2": -0.73, "optB88-vdW": -1.08}, {"member": "EtI [iodoethane]", "r²SCAN+rVV10": -0.98, "rev-vdW-DF2": -0.8, "optB88-vdW": -1.05}, {"member": "EtOH [ethanol]", "r²SCAN+rVV10": -0.65, "rev-vdW-DF2": -0.55, "optB88-vdW": -0.86}, {"member": "EtSH [ethanethiol]", "r²SCAN+rVV10": -0.71, "optB88-vdW": -0.87}, {"member": "Et₂S₂ [diethyl disulfide]", "r²SCAN+rVV10": -0.61, "rev-vdW-DF2": -0.49, "optB88-vdW": -0.73}, {"member": "FC₆H₄NH₂ [4-fluoroaniline]", "r²SCAN+rVV10": -0.89, "rev-vdW-DF2": -0.75, "optB88-vdW": -1.01}, {"member": "HCOOH [formic acid]", "r²SCAN+rVV10": -0.92, "rev-vdW-DF2": -0.76, "optB88-vdW": -1.05}, {"member": "Hacac [acetylacetone (enol)]", "r²SCAN+rVV10": -0.95, "rev-vdW-DF2": -0.85, "optB88-vdW": -1.17}, {"member": "Hhfac [hexafluoroacetylacetone (enol)]", "r²SCAN+rVV10": -0.74, "rev-vdW-DF2": -0.62, "optB88-vdW": -0.92}, {"member": "IMe [1,3-dimethylimidazol-2-ylidene]", "r²SCAN+rVV10": -0.75, "rev-vdW-DF2": -0.59, "optB88-vdW": -0.83}, {"member": "MeSO₃H [methanesulfonic acid]", "r²SCAN+rVV10": -0.84, "rev-vdW-DF2": -0.68, "optB88-vdW": -0.98}, {"member": "NMe₃ [trimethylamine]", "r²SCAN+rVV10": -0.83, "rev-vdW-DF2": -0.68, "optB88-vdW": -0.95}, {"member": "OctSH [1-octanethiol]", "r²SCAN+rVV10": -0.45, "rev-vdW-DF2": -0.38, "optB88-vdW": -0.61}, {"member": "PhCOOH [benzoic acid]", "r²SCAN+rVV10": -0.96, "rev-vdW-DF2": -0.84, "optB88-vdW": -1.12}, {"member": "PhNMe₂ [N,N-dimethylaniline]", "r²SCAN+rVV10": -0.89, "rev-vdW-DF2": -0.73, "optB88-vdW": -0.98}, {"member": "PhPO₃H₂ [phenylphosphonic acid]", "r²SCAN+rVV10": -1.25, "rev-vdW-DF2": -1.04, "optB88-vdW": -1.25}, {"member": "PhSH [benzenethiol]", "r²SCAN+rVV10": -0.81, "rev-vdW-DF2": -0.69, "optB88-vdW": -0.92}, {"member": "Si(nPr)(OMe)₃ [trimethoxy(propyl)silane]", "r²SCAN+rVV10": -0.86, "rev-vdW-DF2": -0.75, "optB88-vdW": -1.08}, {"member": "Si(nPr)Cl₃ [trichloro(propyl)silane]", "r²SCAN+rVV10": -1.73, "rev-vdW-DF2": -1.33, "optB88-vdW": -1.48}, {"member": "SiMe₂(C₂H₄CF₃)(NMe₂) [(dimethylamino)dimethyl(3,3,3-trifluoropropyl)silane]", "note": "No sound bound state of the whole precursor was found."}, {"member": "SiMe₂(nOct)(NMe₂) [(dimethylamino)dimethyl(octyl)silane]", "r²SCAN+rVV10": -0.81, "rev-vdW-DF2": -0.74, "optB88-vdW": -1.06}, {"member": "SiMe₂(tBu)(NMe₂) [(tert-butyl)(dimethylamino)dimethylsilane]", "r²SCAN+rVV10": -0.86, "rev-vdW-DF2": -0.75, "optB88-vdW": -1.06}, {"member": "SiMe₂Cl₂ [dichlorodimethylsilane]", "note": "No sound bound state of the whole precursor was found."}, {"member": "SiMe₃(NEt₂) [(diethylamino)trimethylsilane]", "r²SCAN+rVV10": -0.66, "rev-vdW-DF2": -0.55, "optB88-vdW": -0.81}, {"member": "SiMe₃(NHSiMe₃) [hexamethyldisilazane]", "r²SCAN+rVV10": -0.71, "rev-vdW-DF2": -0.63, "optB88-vdW": -0.92}, {"member": "SiMe₃(NMe₂) [(dimethylamino)trimethylsilane]", "r²SCAN+rVV10": -0.63, "rev-vdW-DF2": -0.56, "optB88-vdW": -0.82}, {"member": "SiMe₃Cl [chlorotrimethylsilane]", "r²SCAN+rVV10": -0.66, "optB88-vdW": -0.8}, {"member": "aniline", "r²SCAN+rVV10": -1.04, "rev-vdW-DF2": -0.87, "optB88-vdW": -1.16}, {"member": "benzaldehyde", "r²SCAN+rVV10": -1.03, "rev-vdW-DF2": -0.89, "optB88-vdW": -1.2}, {"member": "benzotriazole", "r²SCAN+rVV10": -1.15, "rev-vdW-DF2": -0.95, "optB88-vdW": -1.22}, {"member": "butanal", "r²SCAN+rVV10": -0.82, "rev-vdW-DF2": -0.7, "optB88-vdW": -0.97}, {"member": "ethanedithiol [1,2-ethanedithiol]", "r²SCAN+rVV10": -0.79, "rev-vdW-DF2": -0.66, "optB88-vdW": -0.89}, {"member": "hexyne [3-hexyne]", "r²SCAN+rVV10": -0.77, "rev-vdW-DF2": -0.66, "optB88-vdW": -0.92}, {"member": "imidazole", "r²SCAN+rVV10": -0.89, "rev-vdW-DF2": -0.76, "optB88-vdW": -1.03}, {"member": "nPrCOOH [butanoic acid]", "r²SCAN+rVV10": -0.54, "rev-vdW-DF2": -0.5, "optB88-vdW": -0.74}, {"member": "pyridine", "r²SCAN+rVV10": -0.63, "rev-vdW-DF2": -0.54, "optB88-vdW": -0.78}, {"member": "tBuCOOH [pivalic acid]", "r²SCAN+rVV10": -0.67, "optB88-vdW": -0.85}, {"member": "thiophene", "r²SCAN+rVV10": -1.03, "rev-vdW-DF2": -0.88, "optB88-vdW": -1.14}, {"member": "toluidine [p-toluidine]", "r²SCAN+rVV10": -0.88, "rev-vdW-DF2": -0.75, "optB88-vdW": -1.02}, {"member": "triazole [1,2,4-triazole]", "r²SCAN+rVV10": -0.89, "rev-vdW-DF2": -0.71, "optB88-vdW": -0.96}]}, {"quantity": "the energy of the fastest reaction's top on the full layer, from the reactants, in eV"}, {"quantity": "the whole precursor's adsorption energy on the layer with one molecule missing, in eV", "methods_and_checks": ["Plane-wave PAW DFT on slabs in the DFT code. Learned potentials proposed the structures, r²SCAN+rVV10 converged them, and any other method is a single point on those. Energies have no zero-point terms. Each member has the fastest of its searched reactions, by transition-state theory at 250 °C and 10 Pa, so the sort can change along the series. A product can fall back until its by-product leaves, or until a further step uses it up, which is assumed to take a second. An H atom that splits off an arriving molecule on a metal is assumed not to return. The layer is one packing in a small periodic cell, on an ideal slab, and a missing molecule repeats in every cell. A real layer has a range of gaps, and boundaries and dirt, and can spread aside to make room. A co-reactant can also change it, as by hydrolysing a silane's remaining ligands. So these numbers don't say whether a real film grows. No barrier in a layer has been checked against a measurement. Forty cases on layers were searched again, from another seed and with twice the effort. In r²SCAN+rVV10, 76 bound states moved by 0.06 eV on average (5% of the binding), and three were lower by 0.2 to 0.9 eV. 126 reactions' tops moved by 0.15 eV (13% of their mean distance from the gas's level): 12 were lower by 0.2 to 1.3 eV, and 14 higher by 0.2 to 1.0. So the fastest rate at 250 °C moved over a hundredfold on 17 of 75 faces. Both searches share their potentials and their rules for sites, and can miss the same path. These are calculated steps on ideal slabs, and no forecast of whether or where a film grows, even where the methods agree. A rule that we built on such steps called 22 of 50 published cases of selective deposition rightly (44%), where always saying “no selectivity” gets 25."], "members": [{"member": "APTES [(3-aminopropyl)triethoxysilane]", "r²SCAN+rVV10": -1.82, "rev-vdW-DF2": -1.41, "optB88-vdW": -1.43}, {"member": "AcOH [acetic acid]", "r²SCAN+rVV10": -0.65, "rev-vdW-DF2": -0.53, "optB88-vdW": -0.81}, {"member": "BuCCH [1-hexyne]", "r²SCAN+rVV10": -0.64, "rev-vdW-DF2": -0.55, "optB88-vdW": -0.82}, {"member": "BuCHCH₂ [1-hexene]", "r²SCAN+rVV10": -1.0, "rev-vdW-DF2": -0.88, "optB88-vdW": -1.28}, {"member": "BuNH₂ [butylamine]", "r²SCAN+rVV10": -1.57, "rev-vdW-DF2": -1.16, "optB88-vdW": -1.21}, {"member": "BuSH [butanethiol]", "r²SCAN+rVV10": -0.68, "rev-vdW-DF2": -0.61, "optB88-vdW": -0.92}, {"member": "CF₃COOH [trifluoroacetic acid]", "r²SCAN+rVV10": -0.94, "rev-vdW-DF2": -0.84, "optB88-vdW": -1.2}, {"member": "EtI [iodoethane]", "r²SCAN+rVV10": -1.35, "rev-vdW-DF2": -0.99, "optB88-vdW": -1.11}, {"member": "EtOH [ethanol]", "r²SCAN+rVV10": -0.71, "rev-vdW-DF2": -0.61, "optB88-vdW": -0.88}, {"member": "EtSH [ethanethiol]", "r²SCAN+rVV10": -0.66, "rev-vdW-DF2": -0.53, "optB88-vdW": -0.78}, {"member": "Et₂S₂ [diethyl disulfide]", "r²SCAN+rVV10": -1.31, "rev-vdW-DF2": -0.97, "optB88-vdW": -1.26}, {"member": "FC₆H₄NH₂ [4-fluoroaniline]", "r²SCAN+rVV10": -1.09, "rev-vdW-DF2": -0.87, "optB88-vdW": -1.18}, {"member": "HCOOH [formic acid]", "r²SCAN+rVV10": -0.9, "rev-vdW-DF2": -0.74, "optB88-vdW": -1.0}, {"member": "Hacac [acetylacetone (enol)]", "r²SCAN+rVV10": -1.12, "rev-vdW-DF2": -0.92, "optB88-vdW": -1.21}, {"member": "Hhfac [hexafluoroacetylacetone (enol)]", "r²SCAN+rVV10": -1.37, "rev-vdW-DF2": -0.96, "optB88-vdW": -1.31}, {"member": "IMe [1,3-dimethylimidazol-2-ylidene]", "r²SCAN+rVV10": -1.02, "rev-vdW-DF2": -0.85, "optB88-vdW": -1.19}, {"member": "MeSO₃H [methanesulfonic acid]", "r²SCAN+rVV10": -0.86, "rev-vdW-DF2": -0.71, "optB88-vdW": -1.01}, {"member": "NMe₃ [trimethylamine]", "r²SCAN+rVV10": -0.98, "rev-vdW-DF2": -0.82, "optB88-vdW": -1.09}, {"member": "OctSH [1-octanethiol]", "r²SCAN+rVV10": -0.54, "rev-vdW-DF2": -0.49, "optB88-vdW": -0.74}, {"member": "PhCOOH [benzoic acid]", "r²SCAN+rVV10": -2.53, "rev-vdW-DF2": -2.13, "optB88-vdW": -2.17}, {"member": "PhNMe₂ [N,N-dimethylaniline]", "r²SCAN+rVV10": -1.16, "rev-vdW-DF2": -0.88, "optB88-vdW": -1.12}, {"member": "PhPO₃H₂ [phenylphosphonic acid]", "r²SCAN+rVV10": -1.44, "rev-vdW-DF2": -1.06, "optB88-vdW": -1.3}, {"member": "PhSH [benzenethiol]", "r²SCAN+rVV10": -2.21, "rev-vdW-DF2": -1.81, "optB88-vdW": -1.84}, {"member": "Si(nPr)(OMe)₃ [trimethoxy(propyl)silane]", "r²SCAN+rVV10": -1.17, "rev-vdW-DF2": -0.83, "optB88-vdW": -1.13}, {"member": "Si(nPr)Cl₃ [trichloro(propyl)silane]", "r²SCAN+rVV10": -2.85, "rev-vdW-DF2": -2.38, "optB88-vdW": -2.39}, {"member": "SiMe₂(C₂H₄CF₃)(NMe₂) [(dimethylamino)dimethyl(3,3,3-trifluoropropyl)silane]", "r²SCAN+rVV10": -1.74, "rev-vdW-DF2": -1.37, "optB88-vdW": -1.58}, {"member": "SiMe₂(nOct)(NMe₂) [(dimethylamino)dimethyl(octyl)silane]", "r²SCAN+rVV10": -1.25, "rev-vdW-DF2": -1.05, "optB88-vdW": -1.28}, {"member": "SiMe₂(tBu)(NMe₂) [(tert-butyl)(dimethylamino)dimethylsilane]", "r²SCAN+rVV10": -1.77, "rev-vdW-DF2": -1.4, "optB88-vdW": -1.52}, {"member": "SiMe₂Cl₂ [dichlorodimethylsilane]", "note": "No sound bound state of the whole precursor was found."}, {"member": "SiMe₃(NEt₂) [(diethylamino)trimethylsilane]", "r²SCAN+rVV10": -2.37, "rev-vdW-DF2": -2.11, "optB88-vdW": -2.33}, {"member": "SiMe₃(NHSiMe₃) [hexamethyldisilazane]", "note": "No sound bound state of the whole precursor was found."}, {"member": "SiMe₃(NMe₂) [(dimethylamino)trimethylsilane]", "r²SCAN+rVV10": -0.91, "optB88-vdW": -0.83}, {"member": "SiMe₃Cl [chlorotrimethylsilane]", "note": "The full layer's own pose binds less well without the missing molecule.", "r²SCAN+rVV10": -0.49, "rev-vdW-DF2": -0.29, "optB88-vdW": -0.65}, {"member": "aniline", "r²SCAN+rVV10": -1.99, "rev-vdW-DF2": -1.62, "optB88-vdW": -1.64}, {"member": "benzaldehyde", "r²SCAN+rVV10": -1.23, "rev-vdW-DF2": -1.04, "optB88-vdW": -1.34}, {"member": "benzotriazole", "r²SCAN+rVV10": -1.41, "rev-vdW-DF2": -1.06, "optB88-vdW": -1.23}, {"member": "butanal", "r²SCAN+rVV10": -0.95, "rev-vdW-DF2": -0.82, "optB88-vdW": -1.19}, {"member": "ethanedithiol [1,2-ethanedithiol]", "r²SCAN+rVV10": -1.24, "rev-vdW-DF2": -1.07, "optB88-vdW": -1.41}, {"member": "hexyne [3-hexyne]", "r²SCAN+rVV10": -0.76, "rev-vdW-DF2": -0.66, "optB88-vdW": -0.93}, {"member": "imidazole", "r²SCAN+rVV10": -1.04, "rev-vdW-DF2": -0.85, "optB88-vdW": -1.17}, {"member": "nPrCOOH [butanoic acid]", "r²SCAN+rVV10": -0.52, "rev-vdW-DF2": -0.43, "optB88-vdW": -0.69}, {"member": "pyridine", "r²SCAN+rVV10": -0.69, "optB88-vdW": -0.81}, {"member": "tBuCOOH [pivalic acid]", "r²SCAN+rVV10": -0.65, "rev-vdW-DF2": -0.51, "optB88-vdW": -0.81}, {"member": "thiophene", "r²SCAN+rVV10": -1.21, "rev-vdW-DF2": -1.02, "optB88-vdW": -1.29}, {"member": "toluidine [p-toluidine]", "r²SCAN+rVV10": -2.36, "rev-vdW-DF2": -1.95, "optB88-vdW": -1.93}, {"member": "triazole [1,2,4-triazole]", "r²SCAN+rVV10": -1.07, "rev-vdW-DF2": -0.88, "optB88-vdW": -1.21}]}, {"quantity": "the energy of the fastest reaction's top on the layer with one molecule missing, from the reactants, in eV"}]}